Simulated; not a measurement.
{"formula": "La4GeSb2", "space_group": "I-42d", "property": "a calculation that gave no result", "of": {"calculation": "magnetocrystalline anisotropy", "settings": {"functional": "r2SCAN", "self-consistent": false}}, "method": {"name": "magnetocrystalline anisotropy, for the crystal as relaxed in r²SCAN+rVV10", "program": "dft"}, "caution": "The crystal's structure or ground state is in some doubt; see the notes after the results.", "structure": {"cell": {"a": 9.523, "c": 9.704}, "sites": [["La", "16e", 0.0692, 0.1907, 0.298], ["Ge", "4a", 0, 0, 0], ["Sb", "8d", 0.3834, 0.25, 0.125]], "relaxed_in": "r²SCAN+rVV10", "starting_structure": "a guess, made by putting other elements into another crystal's structure, and relaxing or resizing it with learned potentials"}, "ground_state": {"method": "r²SCAN+rVV10", "program": "dft", "energy_above_hull_meV_per_atom": 7, "magnetic_order": "ferromagnetic", "kind_of_order_is_decided_in_this_method": false}, "notes_on_the_results": {"notes": ["The anisotropy is not settled, since the spins' response to spin–orbit coupling could not be solved.", "The remaining notes are on the crystal's structure and ground state.", "The magnetic order is undecided, since the lowest states are too close to rank with confidence. DFT often gives a metal weak moments that the real one lacks, so this one's may not be real."]}, "run_times": {"this_calculation": ["r²SCAN single point with force-theorem magnetic anisotropy, stopped by an error (14 atoms, 5×5×5 k-mesh, spin-polarised): 2.4 min on 16 vCPUs (AMD EPYC)."]}}